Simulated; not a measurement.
{"formula": "Ba4Hf3TiO12", "space_group": "Amm2", "property": "surface energy and band edges", "of": {"face": "(2 1 1)", "terminations": ["Ba2O2, with Hf2O4 at 0.94 Å, Ba2O2 at 1.86 Å and Ti at 2.66 Å beneath it as cut", "HfO4, with Ti at 0.13 Å beneath it as cut"]}, "method": {"name": "r²SCAN on a slab", "program": "dft"}, "notes": ["The slab's two sides differ, so its energy and stress are their means, and any pair of numbers is in the order of the terminations.", "The slab is bare and stoichiometric. A learned potential (PET-OMat) chose its cut.", "The values leave out spin–orbit coupling.", "The remaining notes are on the crystal's structure and ground state.", "In a wide-gap oxide of Ti, V, Nb, Ta, Mo or W, the gap in r²SCAN is typically 0 to 15% below the measured edge of absorption, by our tests."], "caution": "Some of these results are doubtful; see the notes after them.", "structure": {"cell": {"a": 16.438, "b": 5.881, "c": 5.898}, "sites": [["Ba", "4c", 0.1272, 0, 0], ["Ba", "4c", 0.3808, 0, 0.0103], ["Hf", "2a", 0, 0, 0.4995], ["Hf", "4c", 0.2543, 0, 0.501], ["Ti", "2b", 0.5, 0, 0.5349], ["O", "4c", 0.1273, 0, 0.4989], ["O", "4c", 0.3822, 0, 0.4903], ["O", "4d", 0, 0.2501, 0.2495], ["O", "4e", 0.5, 0.2382, 0.7372], ["O", "8f", 0.2539, 0.2497, 0.7497]], "relaxed_in": "r²SCAN", "starting_structure": "a guess, made by putting other elements into another crystal's structure, and relaxing or resizing it with learned potentials", "slab": {"atoms": 100, "thickness_A": 18.6, "surface_cell": {"a": 4.16, "b": 18.43, "gamma": 89.9}}}, "values": {"mean_surface_energy_J_per_m2": null, "ionisation_energy_eV": null, "electron_affinity_eV": null}, "ground_state": {"method": "r²SCAN", "program": "dft", "energy_above_hull_meV_per_atom": 2, "magnetic_order": "none"}, "notes_on_the_results": {"notes": ["Those differ slightly, which adds to the error of any difference between the runs, and can by itself fail a check.", "As cut, the slab has an electric field inside, from a polar cut or from charge that passes between its sides, and it wasn't relaxed. Another termination of this face needn't have one. Such a field tilts a slab's levels, and makes its energy depend on its thickness. So its figures are unreliable, and none is given as a value.", "The cut breaks 26.1 Ba–O (2.83 to 3.07 Å), 5.2 Hf–O (2.08 to 2.09 Å) and 2.6 Ti–O (1.95 to 2.34 Å) bonds per nm², for the two new faces together."], "on_the_method": {"known_error": "None applies, since it gives no value."}}, "run_times": {"this_property": ["The learned potential PET-OMat, first guess at the structure, which DFT may not use (20 atoms): 7 s on 4 vCPUs (AMD EPYC).", "The learned potential PET-OMat, screening and relaxations of candidate slabs, 4 runs (at most 128 atoms): from 78 s (1 face) to 8.5 min (14 faces) on 16 vCPUs, summing to 15 min.", "r²SCAN single point, 22 runs: from 16 s (40 atoms, 25 k-points, cell with vacuum) to 19 min (100 atoms, 52 k-points, cell with vacuum) on 16 vCPUs, summing to 1.9 h.", "r²SCAN single point, 8 runs (20 atoms): from 18 s (9 k-points, cell with vacuum) to 89 s (60 k-points) on 4 vCPUs (Intel Xeon), summing to 7.5 min.", "r²SCAN single point, 2 runs (200 atoms, 28 k-points, cell with vacuum): 22 to 23 min each on 32 vCPUs (Intel Xeon).", "r²SCAN relaxation in a fixed cell, 6 runs (cell with vacuum): from 15 s (20 atoms, 16 k-points, 7 steps) to 3.4 min (100 atoms, 4 k-points, 8 steps) on 16 vCPUs (Intel Xeon), summing to 5.8 min.", "r²SCAN single point with band energies, 3 runs (cell with vacuum): from 60 s (40 atoms, 25 k-points, bands at 34 k-points) to 7.5 min (100 atoms, 10 k-points, bands at 26 k-points) on 16 vCPUs (Intel Xeon), summing to 10 min.", "r²SCAN single point with band energies (20 atoms, 32 k-points, bands at 1 k-point): 36 s on 4 vCPUs (Intel Xeon).", "HSE06 single point with band energies (20 atoms, 32 k-points, bands at 1 k-point): 16 s on 16 vCPUs (AMD EPYC).", "HSE06 single point, 3 runs (cell with vacuum): from 29 s (20 atoms, 9 k-points) to 2.7 min (60 atoms, 3 k-points) on 16 vCPUs, summing to 3.7 min.", "r²SCAN single point, 2 runs (100 atoms, cell with vacuum): 11 min (10 k-points) and 39 min (52 k-points) on 16 vCPUs (Intel Xeon).", "Together these used 77 vCPU-hours.", "These runs were for 9 cuts of its faces together."]}}